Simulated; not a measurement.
{"formula": "RbCm(SO4)2", "space_group": "P2/c", "property": "magnetic ground state among collinear orders", "method": {"name": "r²SCAN", "program": "dft", "known_error": "On compounds of Ce, Yb and the actinides in our tests, it told rightly whether a magnet has a net moment or is an antiferromagnet in 29 of 41, and gave moments to 30 of 43 that have no magnetic order."}, "notes": ["The moments are spins alone, and a site's is that within a sphere whose radius is about 0.4 of its atom's shortest bond.", "The values with spin–orbit coupling rest on a further run, with no atom moved and the spins started along c. All the others leave it out.", "Nearly all the compounds of Cm from which the hull is built are copies of like elements' compounds, so a missing competing phase is likelier than usual.", "The gap in r²SCAN is typically 20 to 30% too narrow, by our tests.", "With spin–orbit coupling a gap in r²SCAN is usually too narrow, so it needn't be nearer the real one than the gap without."], "caution": "Some of these results are doubtful; see the notes after them.", "structure": {"cell": {"a": 8.872, "b": 5.264, "c": 7.871, "beta": 95.44}, "sites": [["Rb", "2e", 0, 0.195, 0.25], ["Cm", "2f", 0.5, 0.1143, 0.25], ["S", "4g", 0.2776, 0.3131, 0.8426], ["O", "4g", 0.139, 0.3033, 0.9251], ["O", "4g", 0.2715, 0.1476, 0.689], ["O", "4g", 0.3145, 0.4227, 0.297], ["O", "4g", 0.4123, 0.2086, 0.9549]], "relaxed_in": "r²SCAN", "starting_structure": "a guess, made by putting other elements into another crystal's structure, with its cell estimated from like compounds, by learned potentials and a fit to DFT's volumes"}, "values": {"magnetic_order": "antiferromagnetic", "kind_of_order_is_decided_in_this_method": true, "net_moment_μB_per_formula_unit": 0.0, "site_moments_μB": {"Cm": [6.46, -6.46]}, "with_spin_orbit": {"sizes_of_spin_moments_μB": {"Cm": 6.28}}, "without_it_on_the_same_k_points": {"sizes_of_spin_moments_μB": {"Cm": 6.46}}, "list_of_orders": [{"order": "spins opposed in all of the Cm–Cm pairs at 4.12 Å, all at 5.26 Å and none at 8.87 Å", "energy_meV_per_magnetic_atom": -1.1}, {"order": "spins opposed in all of the Cm–Cm pairs at 4.12 Å, all at 5.26 Å and all at 8.87 Å", "energy_meV_per_magnetic_atom": -1.1}, {"order": "the ground state's order (spins opposed in all of the Cm–Cm pairs at 4.12 Å, none at 5.26 Å and none at 8.87 Å)", "energy_meV_per_magnetic_atom": -1.1}, {"order": "spins opposed in all of the Cm–Cm pairs at 4.12 Å, none at 5.26 Å and all at 8.87 Å", "energy_meV_per_magnetic_atom": -1.1}, {"order": "parallel spins", "energy_meV_per_magnetic_atom": 0}]}, "ground_state": {"method": "r²SCAN", "program": "dft", "energy_above_hull_meV_per_atom": 0}, "notes_on_the_results": {"notes": ["By their coarse meshes of k-points, the list's energies can be several meV off.", "Spins are opposed in all of the Cm–Cm pairs at 4.12 Å and in none at 5.26 Å. The spins form alternating (001) layers, 3.9 Å apart.", "This is the lowest state found from 12 collinear starts. The list's distances and energies, per Cm, are from rougher runs with fewer k-points, on the structure relaxed from parallel spins. With the full k-points, and relaxed only where that promised a gain, this state lies 1.1 meV per Cm below parallel spins. Relaxing this order promised next to no gain, so its structure is the one to which the parallel start relaxed. The list leaves out further states, from −0.8 up."]}}